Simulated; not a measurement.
{"formula": "LaNpN3", "space_group": "Pnma", "property": "magnetic ordering temperature, exchange couplings and magnons", "method": {"name": "r²SCAN linear response, with a classical Monte Carlo", "program": "The DFT code and UppASD 6.0.2", "known_error": "Our tests had too few crystals with such spins to give its error."}, "notes": ["The spins are turned slightly, with all the electrons free to relax, and the energy is mapped on E = −Σ J e·e over pairs of unit vectors, so a positive J favours parallel spins.", "The response is on a k-mesh of 64 points, with 212 empty bands and a smearing of 0.05 eV.", "The Curie–Weiss temperature is much rougher than an ordering temperature, and can have the wrong sign where couplings compete.", "With the same couplings, quantum spins S would have mean-field and Curie–Weiss temperatures (S + 1)/S times as large as these classical ones.", "The remaining notes are on the crystal's structure and ground state.", "A partly filled 5f shell has several states in r²SCAN, and a calculation can end in one that is up to 0.1 eV per atom above the lowest, with another gap and another ranking of the magnetic orders.", "The ground state's moments on neptunium are the spins alone, without the orbital moments that spin–orbit coupling brings. The real moments on neptunium, and their order, may be quite different, or they may vanish.", "r²SCAN puts the filled 5f levels of neptunium too high and the empty ones too low, so the real gap may be much wider than r²SCAN's.", "With spin–orbit coupling a gap in r²SCAN is usually too narrow, so it needn't be nearer the real one than the gap without.", "r²SCAN can choose the wrong magnetic order, or give one to a crystal that really has none."], "caution": "Some of these results are doubtful; see the notes after them.", "values": {"neel_temperature_K": null}, "structure": {"cell": {"a": 6.004, "b": 8.417, "c": 5.904}, "sites": [["La", "4c", 0.0397, 0.25, 0.4936], ["Np", "4a", 0, 0, 0], ["N", "4c", 0.478, 0.25, 0.5899], ["N", "8d", 0.1975, 0.5453, 0.7269]], "relaxed_in": "r²SCAN", "starting_structure": "a guess, made by putting other elements into another crystal's structure, and relaxing or resizing it with learned potentials"}, "ground_state": {"method": "r²SCAN", "program": "dft", "energy_above_hull_meV_per_atom": 0, "magnetic_order": "antiferromagnetic"}, "notes_on_the_results": {"notes": ["Because of the f moments of Np, none of the figures below is given as a value.", "In this calculation it is an insulator. Its spins are Np 1.11 μB, with what they induce around them. Spin–orbit coupling is left out, and the functional describes the f moments of Np badly, so what follows may be far from the truth.", "The chief couplings in meV, each with the first atom's number of such neighbours and how their spins lie: Np–Np −7.08 (6 at 4.21 Å, opposed), −0.32 (8 at 5.95 Å, parallel), +0.34 (4 at 8.42 Å, parallel), +0.21 (2 at 8.42 Å, parallel).", "All of one atom's couplings add up to: Np +40.8 meV. In such a sum each counts as positive where it favours this order. The model fades them out between 7 and 14 Å, and each sum is of the faded ones, though the chief couplings are given whole. In the model, parallel spins lie 43 meV per spin above this order, with the structure held.", "In the model this order is stable against every small turn, so no spiral, canting or other order lies lower.", "In a classical Monte Carlo (UppASD) it orders at 113 K, against 158 K in mean field. The Curie–Weiss temperature is −173 K for these classical spins.", "Magnons, by UppASD's linear spin-wave theory without anisotropy: their band is 77 meV wide, and long waves travel at 30 km/s.", "In our tests this response put near neighbours' couplings up to about 4 meV too far in favour of the order that it started from. With couplings as weak as these, that can decide whether the order is stable, and raise its temperature and its magnons' energies and speeds."]}, "run_times": {"this_property": ["r²SCAN single point (20 atoms, 72 k-points, spin-polarised, light settings): 17 s on 16 vCPUs (AMD EPYC).", "r²SCAN single point with exchange couplings (20 atoms, 64 k-points, spin-polarised): 2.9 min on 16 vCPUs (AMD EPYC).", "UppASD, classical Heisenberg Monte Carlo temperature scan with the model's ground state and spin waves (4 spins and 324 couplings per cell, supercells of some thousands of spins): 23 s on 16 vCPUs (AMD EPYC).", "Together these used 57 vCPU-minutes."]}}